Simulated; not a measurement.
{"formula": "AlSnSe", "space_group": "R-3m", "property": "plasma frequency and Fermi velocity", "method": {"name": "r²SCAN+rVV10", "program": "The DFT code and BoltzTraP2 26.3.1", "known_error": "In our tests on 28 metals, its plasma frequencies missed the measured ones by 13% in the median and were mostly too high, most of all in the magnets Fe and FeSn, at 1.7 and 2.6 times the measured."}, "notes": ["BoltzTraP2 interpolated the bands from 6272 irreducible k-points. The sums over the Fermi surface are at 300 K, without spin–orbit coupling. The plasma frequency is Drude's, unscreened. All electrons are taken to have one mean free path λ, which isn't calculated. Correlations that make electrons heavier are left out."], "caution": "The crystal's structure or ground state is in some doubt; see the notes after the results.", "values": {"plasma_frequency_eV": 2.0, "rms_fermi_velocity_1e5_m_per_s": 4.47, "resistivity_times_mean_free_path_1e-16_ohm_m2": 62.9, "lowest_plasma_frequency_eV": 0.83, "highest_plasma_frequency_eV": 2.38, "resistivity_times_mean_free_path_along_best_axis_1e-16_ohm_m2": 46.3, "resistivity_times_mean_free_path_along_worst_axis_1e-16_ohm_m2": 221}, "structure": {"cell": {"a": 4.075, "c": 35.16}, "sites": [["Al", "6c", 0, 0, 0.2602], ["Sn", "6c", 0, 0, 0.1855], ["Se", "6c", 0, 0, 0.3795]], "relaxed_in": "r²SCAN+rVV10", "starting_structure": "a guess, made by putting other elements into a structure that a learned potential had relaxed, and scaling its cell"}, "ground_state": {"method": "r²SCAN+rVV10", "program": "dft", "energy_above_hull_meV_per_atom": 169, "magnetic_order": "none"}, "notes_on_the_results": {"notes": ["The plasma frequency is 2.38 eV in the ab plane and 0.83 along c, with a root mean square of 2.00. On their own k-mesh, these sums have 0.21 states per eV and atom at the Fermi level.", "The resistivity times λ is 46.3 × 10⁻¹⁶ Ω m² in the ab plane and 221 along c, with a harmonic mean of 62.9.", "The remaining notes are on the crystal's structure and ground state.", "The crystal's relaxation moved far from the starting structure."]}, "run_times": {"this_property": ["r²SCAN+rVV10 single point with band energies (6 atoms, 338 k-points, bands at 49 k-points): 16 s on 4 vCPUs (AMD EPYC).", "r²SCAN+rVV10 single point with band energies, 12 runs (6 atoms, 338 k-points): from 10 s (bands at 140 k-points) to 36 s (bands at 2,475 k-points) on 16 vCPUs (AMD EPYC), summing to 3.9 min.", "BoltzTraP2, band interpolation and Boltzmann transport, 5 runs (6 atoms, 4 bands): from 3 s (49 irreducible k-points) to 40 s (2,475 irreducible k-points) on 4 vCPUs (AMD EPYC), summing to 58 s.", "BoltzTraP2, band interpolation and Boltzmann transport (6 atoms, 4 bands, 6,272 irreducible k-points): 2.5 min on 32 vCPUs (AMD EPYC).", "Together these used 2.4 vCPU-hours."]}}